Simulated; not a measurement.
{"formula": "Ti3Mn5P4", "space_group": "Pm", "property": "magnetic ground state among collinear orders", "method": {"name": "r²SCAN", "program": "dft", "known_error": "On metals of V to Ni other than oxides and halides in our tests, it told rightly whether a magnet has a net moment or is an antiferromagnet in 82 of 96, made strong magnets' net moments 14% too large on average, and gave moments to 13 of 22 that have no magnetic order. Its competing phases and elements may have used any of our builds. Put on one zero, their energies agreed within 0.13 meV per atom in nine of ten, but about one magnetic run in fifty ended in another state."}, "notes": ["The moments are spins alone, and a site's is that within a sphere whose radius is about 0.4 of its atom's shortest bond.", "A label such as Ti1 counts that element's sites, in the structure's order.", "Moments that are too large can reverse the polarisation's sign, as they do in iron.", "In our tests r²SCAN made most magnetic metals' net moments too large, a few by over half. A weak moment can be several times too large, and even a large one may not be real.", "r²SCAN's large moments on Mn made several metals' volumes over 5% too large in our tests."], "caution": "Some of these results are doubtful; see the notes after them.", "structure": {"cell": {"a": 6.128, "b": 3.49, "c": 7.206, "beta": 90.03}, "sites": [["Ti", "1a", 0, 0, 0], ["Ti", "1a", 0.5045, 0, 0.1564], ["Ti", "1b", 0.5782, 0.5, 0.4967], ["Mn", "1a", 0.3982, 0, 0.7667], ["Mn", "1a", 0.9011, 0, 0.3894], ["Mn", "1b", 0.0772, 0.5, 0.6584], ["Mn", "1b", 0.1775, 0.5, 0.2692], ["Mn", "1b", 0.6791, 0.5, 0.8859], ["P", "1a", 0.2804, 0, 0.4613], ["P", "1a", 0.7796, 0, 0.6937], ["P", "1b", 0.3007, 0.5, 0.962], ["P", "1b", 0.7996, 0.5, 0.195]], "relaxed_in": "r²SCAN", "starting_structure": "a guess, made by putting other elements into another crystal's structure, and relaxing or resizing it with learned potentials"}, "values": {"magnetic_order": "ferrimagnetic", "kind_of_order_is_decided_in_this_method": false, "net_moment_μB_per_formula_unit": 3.21, "magnetisation_T": 0.24, "site_moments_μB": {"Ti1": -0.1, "Mn1": 2.41, "Mn2": -2.26, "Mn3": 3.46, "Mn4": -2.45, "Mn5": 2.26}, "spin_polarisation_at_fermi_level_percent": -3, "list_of_orders": [{"order": "the ground state's order (spins opposed in none of the Mn1–Mn5 pairs at 2.55 Å, none of the Mn1–Mn3 pairs at 2.71 Å, all of the Mn2–Mn3 pairs at 2.82 Å, none of the Mn3–Mn5 pairs at 2.99 Å and all of the Mn4–Mn5 pairs at 4.11 Å)", "energy_meV_per_magnetic_atom": -32}, {"order": "spins opposed in none of the Mn1–Mn5 pairs at 2.55 Å, none of the Mn1–Mn3 pairs at 2.71 Å, all of the Mn2–Mn3 pairs at 2.82 Å, all of the Mn3–Mn5 pairs at 2.99 Å and all of the Mn4–Mn5 pairs at 4.11 Å", "energy_meV_per_magnetic_atom": -29}, {"order": "spins opposed in none of the Mn1–Mn5 pairs at 2.55 Å, all of the Mn1–Mn3 pairs at 2.71 Å, all of the Mn2–Mn3 pairs at 2.82 Å, all of the Mn3–Mn5 pairs at 2.99 Å and none of the Mn4–Mn5 pairs at 4.11 Å", "energy_meV_per_magnetic_atom": -23}, {"order": "spins opposed in all of the Mn1–Mn5 pairs at 2.55 Å, none of the Mn1–Mn3 pairs at 2.71 Å, all of the Mn2–Mn3 pairs at 2.82 Å, none of the Mn3–Mn5 pairs at 2.99 Å and none of the Mn4–Mn5 pairs at 4.11 Å", "energy_meV_per_magnetic_atom": -7.2}, {"order": "parallel spins", "energy_meV_per_magnetic_atom": 0}]}, "ground_state": {"method": "r²SCAN", "program": "dft", "energy_above_hull_meV_per_atom": 14}, "notes_on_the_results": {"notes": ["By their coarse meshes of k-points, the list's energies can be several meV off.", "The polarisation is averaged over about 0.1 eV, and is negative since it favours the minority spin.", "The magnetic order is undecided, since the lowest states are too close to rank with confidence. One of them has opposed spins and no net moment, and the values are for another. Spins are parallel out to 2.74 Å, and opposed in all of the Mn2–Mn3 pairs at 2.82 Å and in all of the Mn3–Mn4 pairs at 2.87 Å.", "This is the lowest state found from 50 collinear starts. The list's distances and energies, per Mn, are from rougher runs with fewer k-points, on the structure relaxed from parallel spins. With the two compared states relaxed and with the full k-points, this state lies 43 meV per Mn below parallel spins. The list leaves out further states, from −19.8 up."]}}